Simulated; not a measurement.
{"material": "Rh2As", "structure_type": "space group Fm-3m", "space_group": "Fm-3m (225)", "method": "Plane-wave PAW DFT, on a perfect, fully ordered crystal. r²SCAN, PBEsol and RPBE each relaxed it at 0 K within its space group, and searched its primitive cell for a lower electronic or magnetic state. Each keeps its own lattice. The main method is r²SCAN, whose lattice and moments any further method takes, with no such search. Spin–orbit coupling is left out unless it's named. The values are thermal means at 295 K over the interpolated bands' Fermi surface, of both spins. ρλ is the resistivity times the mean free path if every state has the same path, and at equal specularity and reflection a lower one usually means that walls and grain boundaries cost less. Its mean is that of the mean conductivity. The ballistic conductance is per area of the named plane. Sheets are counted in the double-zone scheme where the space group sticks bands together. These values have no lab check of their own.", "conventional_cell_by_method": {"r²SCAN": {"a_A": 5.692}, "PBEsol": {"a_A": 5.6644}, "RPBE": {"a_A": 5.7729}}, "primitive_cell_in_r²SCAN": {"vectors_A": [[0.0, 2.846, 2.846], [2.846, 0.0, 2.846], [2.846, 2.846, 0.0]], "fractional_sites": [["Rh", 0.25, 0.25, 0.25], ["Rh", 0.75, 0.75, 0.75], ["As", 0.0, 0.0, 0.0]]}, "by_method": {"r²SCAN": {"rho_lambda_1e-16_ohm_m2": 10.3, "ballistic_conductance_1e15_S_m2": {"(001)": 0.749, "(110)": 0.713, "(111)": 0.726, "mean over all planes": 0.727}, "area_of_both_spins_per_A2": 29.6, "mean_speed_1e5_m_s": 8.4, "states_per_eV_and_atom": 0.342}, "PBEsol": {"rho_lambda_1e-16_ohm_m2": 10.2, "ballistic_conductance_1e15_S_m2": {"(001)": 0.753, "(110)": 0.719, "(111)": 0.731, "mean over all planes": 0.732}, "area_of_both_spins_per_A2": 29.8, "mean_speed_1e5_m_s": 8.22, "states_per_eV_and_atom": 0.345}, "RPBE": {"rho_lambda_1e-16_ohm_m2": 10.6, "ballistic_conductance_1e15_S_m2": {"(001)": 0.728, "(110)": 0.692, "(111)": 0.704, "mean over all planes": 0.706}, "area_of_both_spins_per_A2": 28.8, "mean_speed_1e5_m_s": 7.6, "states_per_eV_and_atom": 0.383}, "r²SCAN with spin–orbit coupling": {"rho_lambda_1e-16_ohm_m2": 10.4, "ballistic_conductance_1e15_S_m2": {"(001)": 0.746, "(110)": 0.708, "(111)": 0.721, "mean over all planes": 0.722}, "area_of_both_spins_per_A2": 29.4, "mean_speed_1e5_m_s": 8.32, "states_per_eV_and_atom": 0.343}, "LAK": {"rho_lambda_1e-16_ohm_m2": 10.3, "ballistic_conductance_1e15_S_m2": {"(001)": 0.75, "(110)": 0.712, "(111)": 0.724, "mean over all planes": 0.726}, "area_of_both_spins_per_A2": 29.6, "mean_speed_1e5_m_s": 8.43, "states_per_eV_and_atom": 0.342}, "TASK": {"rho_lambda_1e-16_ohm_m2": 10.3, "ballistic_conductance_1e15_S_m2": {"(001)": 0.749, "(110)": 0.711, "(111)": 0.723, "mean over all planes": 0.725}, "area_of_both_spins_per_A2": 29.6, "mean_speed_1e5_m_s": 8.74, "states_per_eV_and_atom": 0.331}, "HSE06": {"rho_lambda_1e-16_ohm_m2": 10.4, "ballistic_conductance_1e15_S_m2": {"(001)": 0.745, "(110)": 0.71, "(111)": 0.724, "mean over all planes": 0.724}, "area_of_both_spins_per_A2": 29.5, "mean_speed_1e5_m_s": 9.97, "states_per_eV_and_atom": 0.285}}, "mean_rho_lambda": {"range_across_methods_as_percent_of_their_mean": 3.6, "over_copper's_in_the_same_functional": {"r²SCAN": 1.57, "PBEsol": 1.57, "RPBE": 1.53, "r²SCAN with spin–orbit coupling": 1.58, "LAK": 1.57, "TASK": 1.57, "HSE06": 1.57}}, "sheets_in_r²SCAN_at_0_K_with_at_least_1_percent_of_the_area": [{"copies": 1, "form": "closed, around holes", "percent_of_the_area": 60.0, "mean_speed_1e5_m_s": 9.27}, {"copies": 1, "form": "closed, around holes", "percent_of_the_area": 34.0, "mean_speed_1e5_m_s": 7.11}, {"copies": 1, "form": "closed, around holes", "percent_of_the_area": 6.1, "mean_speed_1e5_m_s": 6.92}], "percent_of_the_projected_states_within_0.1_eV_of_the_Fermi_level_in_r²SCAN": {"Rh s": 3, "Rh p": 4, "Rh d": 77, "As s": 3, "As p": 13}, "run_times": ["r²SCAN relaxation of the crystal, with a search for lower electronic states, in the DFT code (3 atoms): 30 s on 32 vCPUs (AMD EPYC 9755).", "PBEsol relaxation of the crystal, with a search for lower electronic states, in the DFT code (3 atoms): 15 s on 32 vCPUs (AMD EPYC).", "RPBE relaxation of the crystal, with a search for lower electronic states, in the DFT code (3 atoms): 28 s on 32 vCPUs (Intel Xeon).", "r²SCAN Fermi surface, in the DFT code (3 atoms): 19 s on 16 vCPUs (Intel Xeon).", "PBEsol Fermi surface, in the DFT code (3 atoms): 5 s on 16 vCPUs (AMD EPYC 9R45).", "RPBE Fermi surface, in the DFT code (3 atoms): 6 s on 16 vCPUs (Intel Xeon 6975P-C).", "r²SCAN with spin–orbit coupling Fermi surface, in the DFT code (3 atoms): 16 s on 16 vCPUs (Intel Xeon 6975P-C).", "LAK Fermi surface, in the DFT code (3 atoms): 8 s on 16 vCPUs (AMD EPYC).", "TASK Fermi surface, in the DFT code (3 atoms): 18 s on 16 vCPUs (Intel Xeon).", "HSE06 Fermi surface, in the DFT code (3 atoms): 18 s on 16 vCPUs (AMD EPYC)."]}